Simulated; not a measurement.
{"step": "SiHF* → SiF* + H*", "face": "Rh(211)", "method": "r²SCAN+rVV10 single points in two plane-wave PAW programs, our DFT code and VASP 6.6.1 (at 600 eV, mostly on its GW or hard potentials, with real-space projectors and from a rough start in RPBE), on a saddle and the minima on its two sides, as rev-vdW-DF2 made them from a learned potential's path. They share the slab of 72 atoms, the k-mesh and the smearing. Both values are without spin, so that they can be compared. rev-vdW-DF2 found no moment at the saddle, though r²SCAN may have a lower, magnetic state. The minima needn't be the lowest states of the reactants and products, and a star marks what is adsorbed. This tests the programs, and says nothing of the functional's own error.", "bonded": {"before": "Si to 4 Rh; H to 3 Rh", "top": "Si to 4 Rh; H to 3 Rh", "after": "Si to 5 Rh; H to 3 Rh"}, "top_above_the_minimum_before_it_eV": {"our DFT code": 0.102, "VASP": 0.102, "difference": "0.000 eV, 0.0% of their mean size"}, "top_above_the_minimum_after_it_eV": {"our DFT code": 0.482, "VASP": 0.485, "difference": "0.003 eV, 0.6% of their mean size"}, "run_times": ["r²SCAN+rVV10 single point on a slab in our DFT code, with a search for lower electronic states, 3 runs (75 atoms): 185 to 260 s each on 16 vCPUs (AMD EPYC, Intel Xeon)."]}